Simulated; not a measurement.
{"material": "P-3m1 Ni₂In₃(01-11) on R-3m GaGeTe(0001)", "family": "metals on semiconductors and insulators", "design": {"substrate": "GaGeTe", "film": "Ni2In3", "fit": 1}, "method": "One abrupt interface between two stoichiometric slabs in vacuum, at 0 K, with the film strained to the substrate. Indices are on the axes of each space group's standard setting. Each crystal was relaxed beforehand in r²SCAN+rVV10 in VASP. The learned potential PET-MAD ranked its faces and endings, and with D3 chose the arrangement, and but for magnetic metals and some other magnets set the film's thinning and inner displacements and each slab's far face, which DFT holds as they are. r²SCAN+rVV10 in our DFT code (PAW, 480 eV, dipole correction) relaxed up to 6 Å on each side of the interface, and the same atoms of each slab alone, for up to three pairs of endings. The values are those of the pair with the highest work of separation less the cost of its two cuts, which is the potential's less what the bare slabs gain in DFT. Band edges are those of the unstrained bulk crystals in HSE06, plus any spin–orbit shift from r²SCAN in VASP, lined up by the atoms' potentials in each slab's middle, and followed to the interface along any field there.", "check_against_measurements": {"summary": "The barriers were compared with published measurements on 249 pairs, whatever face was measured and with a pair's two barriers related by its measured gap, and were 0.45 eV off for electrons and 0.53 for holes (root mean square), with the largest misses on wide gaps. Their differences between two substrates under one metal beat predicting none, though for electrons only narrowly without the gaps of over 5 eV, but those between two metals on one substrate didn't: they were 0.44 eV off against 0.38, though 70% of those measured at 0.2 eV or more had the right sign. The works were compared with those of 62 pairs, mostly from liquid drops on ceramics or glass and then raised by 28% (the median by which the solid metals' calculated surface energies exceed their liquids' measured surface tensions), and were 0.76 J/m² too high on average, most of all on nitrides, SiC and diamond, and their differences were worse than predicting none (1.04 against 0.54 J/m²). The dipole is unchecked. Where two metals' barriers were calculated to differ by 0.65 eV or more, the measured difference was typically a third of that, so a ranking of metals is the calculation's, and may not hold in real contacts. The 25 electron barriers that were calculated at 0.6 eV or less, with 1.5 eV or more for holes, were 0.5 eV too low on average. About a fifth of the library was added after this comparison: most of its magnets, ordered alloys and semimetals, every crystal of over 24 atoms, and those with Pr, Nd or a noble gas. Eleven electron barriers with those metals, seven of them Cr's, were then 0.77 eV off, or 0.43 without Cr on BN, which was 2.2 eV too low. Three more were stopped unfinished.", "properties": {"electron barrier": {"bar": "missed, with an error in a change of substrate of 0.63 eV, against a bar of 0.40 and 1.31 for predicting no change", "least_change_taken_as_resolved": "0.65 eV"}, "hole barrier": {"bar": "missed, with an error in a change of substrate of 0.80 eV, against a bar of 0.40 and 1.71 for predicting no change", "least_change_taken_as_resolved": "0.8 eV"}}, "failed": {"a barrier's change between two metals on one substrate": "an error of 0.44 eV, against a bar of 0.40 and 0.38 for predicting no change", "work of separation": "an error in a change of 1.04 J/m², against a bar of 0.45 and 0.54 for predicting no change"}}, "known_limit": "Against measurements of liquid metals on crystals with a gap, this method's works of separation did worse than predicting no change. They are those of ideal, clean faces, and can be many times the measured ones, above all on diamond, SiC and nitrides. Our DFT code often warns that a k-mesh, which is shifted off Γ, lacks the crystal's symmetry. For 107 bulk crystals with that warning, the HSE06 gaps were within 0.1 eV of VASP's. Its effect on the slabs is untested.", "warnings": ["Spin–orbit coupling may close or invert GaGeTe's gap, which these edges don't allow for, so they may be out by a few tenths of an eV.", "Nothing tests how far the two crystals would react in time, or whether this interface could be grown. Other faces, endings or oxygen contents can give very different values."], "caution": "Some of these results are doubtful; see the notes after them.", "substrate": {"formula": "GaGeTe", "space_group": "R-3m", "lattice_lengths_A": [4.054, 4.054, 35.182], "face": "(0001)", "cells_in_the_ending": 1, "outer_planes_before_relaxing": "Te, Ga at 1.3 Å", "on_the_relaxed_bare_face": "each element's outermost atom lies at a depth of 0.0 Å for Te, 1.3 Å for Ga and 3.7 Å for Ge", "hse06_gap_eV": 0.8, "r2scan_rvv10_gap_without_spin_orbit_coupling_eV": 0.51, "spin_orbit_coupling_included": true, "bare_ionisation_energy_eV": 4.62, "bare_electron_affinity_eV": 3.82}, "film": {"formula": "Ni2In3", "space_group": "P-3m1", "lattice_lengths_A": [4.377, 4.377, 5.264], "face": "(01-11)", "cells_in_the_ending": 1, "outer_planes_before_relaxing": "In, Ni at 0.4 Å, In at 1.0 Å, Ni at 1.6 Å", "on_the_relaxed_bare_face": "each element's outermost atom lies at a depth of 0.0 Å for In and 0.5 Å for Ni", "note": "The lattice lengths are the unstrained crystal's, and the bare levels the strained film's.", "bare_work_function_eV": 4.3}, "fit": "4 cells of Ni₂In₃(01-11) on 8 of GaGeTe(0001), with [1-213] along [10-10], in 113.9 Å² and 176 atoms; the film is strained by +4.8% and −4.3% in the plane and +0.2% along its normal", "values": {"electron_barrier_eV": 0.17, "hole_barrier_eV": 0.63, "work_of_separation_J_per_m2": 0.44, "shortest_distance_across_A": 2.58, "interface_dipole_eV": 0.31}, "standard_errors": {"electron_barrier_eV": 0.2, "hole_barrier_eV": 0.2, "interface_dipole_eV": 0.2}, "definitions": {"electron_barrier_eV": "The substrate's conduction edge less the Fermi level.", "hole_barrier_eV": "The Fermi level less the substrate's valence edge.", "work_of_separation_J_per_m2": "The energy to part the interface into two relaxed slabs, with the film still strained.", "shortest_distance_across_A": "The shortest distance between an atom of the substrate and one of the film.", "interface_dipole_eV": "How far joining raises the film's levels against the substrate's, from where a common vacuum level puts them.", "standard_errors": "Rough allowances for tied endings, a field in a slab, charge in r²SCAN's bands or a semimetal's gap on the k-mesh. They aren't statistical, and leave out the method's own error."}, "search": ["the learned potential PET-MAD, with D3's dispersion, relaxed 32 placings, and has a work of separation of 0.47 J/m² for this one", "GaGeTe ends, before relaxing and in one cell of its face, in Te, Ga at 1.3 Å", "Ni₂In₃ ends, before relaxing and in one cell of its face, in In, Ni at 0.4 Å, In at 1.0 Å, Ni at 1.6 Å"], "other_endings": [], "bonding": "shortest distance across 2.58 Å (Ni–Te, the film's atom first); contacts within 1.17 times their covalent radii and 0.7 Å of both atoms' shortest: Ni–Te 1.8 per nm² at 2.58–2.59 Å, In–Te 2.6 per nm² at 2.94–3.24 Å", "structure": {"cell_A": [[0.0, 7.022, 0.0], [-16.215, 0.0, 0.0], [0.0, 0.0, 48.0]], "symbols": "Te Ga Ge Ge Ga Te Te Ga Ge Ge Ga Te Te Ga Ge Ge Ga Te Te Ga Ge Ge Ga Te Te Ga Ge Ge Ga Te Te Ga Ge Ge Ga Te Te Ga Ge Ge Ga Te Te Ga Ge Ge Ga Te Te Ga Ge Ge Ga Te Te Ga Ge Ge Ga Te Te Ga Ge Ge Ga Te Te Ga Ge Ge Ga Te Te Ga Ge Ge Ga Te Te Ga Ge Ge Ga Te Te Ga Ge Ge Ga Te Te Ga Ge Ge Ga Te In Ni In Ni In In Ni In Ni In In Ni In Ni In In Ni In Ni In In Ni In Ni In In Ni In Ni In In Ni In Ni In In Ni In Ni In In Ni In Ni In In Ni In Ni In In Ni In Ni In In Ni In Ni In In Ni In Ni In In Ni In Ni In In Ni In Ni In In Ni In Ni In", "substrate_atoms": 96, "positions_from_the_learned_potential_A": [[-12.15, 0.0, 7.26], [-10.13, 1.17, 8.52], [-10.13, 1.17, 10.94], [-12.16, 2.34, 11.75], [-12.16, 2.34, 14.18], [-10.13, 3.51, 15.44], [-12.16, 2.34, 19.0], [-14.19, 3.51, 20.26], [-10.13, 3.51, 22.69], [-10.14, 1.17, 23.47], [-10.17, 1.16, 25.88], [-12.14, 2.29, 27.25], [-14.18, 3.51, 7.26], [-12.16, 4.68, 8.52], [-12.16, 4.68, 10.94], [-14.19, 5.85, 11.75], [-14.19, 5.85, 14.18], [-12.16, 7.02, 15.44], [-14.19, 5.85, 19.0], [-16.22, 7.02, 20.26], [-12.16, 7.02, 22.69], [-12.17, 4.68, 23.5], [-12.19, 4.62, 25.93], [-14.18, 5.74, 27.37], [-8.1, 0.0, 7.26], [-6.07, 1.17, 8.52], [-6.08, 1.17, 10.94], [-8.11, 2.34, 11.75], [-8.11, 2.34, 14.18], [-6.08, 3.51, 15.44], [-8.11, 2.34, 19.0], [-10.13, 3.51, 20.26], [-6.08, 3.51, 22.69], [-6.08, 1.16, 23.46], [-6.11, 1.12, 25.87], [-8.11, 2.34, 27.13], [-10.13, 3.51, 7.26], [-8.1, 4.68, 8.52], [-8.11, 4.68, 10.94], [-10.13, 5.85, 11.75], [-10.13, 5.85, 14.18], [-8.11, 7.02, 15.44], [-10.13, 5.85, 19.0], [-12.16, 7.02, 20.26], [-8.11, 7.02, 22.69], [-8.11, 4.69, 23.46], [-8.07, 4.69, 25.87], [-10.13, 5.84, 27.16], [-4.05, 0.0, 7.26], [-2.02, 1.17, 8.52], [-2.03, 1.17, 10.94], [-4.05, 2.34, 11.75], [-4.05, 2.34, 14.18], [-2.03, 3.51, 15.44], [-4.05, 2.34, 19.0], [-6.08, 3.51, 20.26], [-2.03, 3.51, 22.69], [-2.02, 1.16, 23.48], [-1.96, 1.14, 25.9], [-4.04, 2.4, 27.01], [-6.07, 3.51, 7.26], [-4.05, 4.68, 8.52], [-4.05, 4.68, 10.94], [-6.08, 5.85, 11.75], [-6.08, 5.85, 14.18], [-4.05, 7.02, 15.44], [-6.08, 5.85, 19.0], [-8.11, 7.02, 20.26], [-4.05, 7.02, 22.69], [-4.05, 4.7, 23.5], [-4.04, 4.85, 25.94], [-6.11, 5.87, 27.27], [-16.21, 0.0, 7.26], [-14.18, 1.17, 8.52], [-14.19, 1.17, 10.94], [-16.22, 2.34, 11.75], [-0.0, 2.34, 14.18], [-14.19, 3.51, 15.44], [-16.22, 2.34, 19.0], [-2.03, 3.51, 20.26], [-14.19, 3.51, 22.69], [-14.19, 1.15, 23.53], [-14.18, 1.12, 25.99], [-0.01, 2.34, 27.23], [-2.02, 3.51, 7.26], [-16.21, 4.68, 8.52], [-16.21, 4.68, 10.94], [-2.03, 5.85, 11.75], [-2.03, 5.85, 14.18], [-0.0, 7.02, 15.44], [-2.03, 5.85, 19.0], [-4.05, 7.02, 20.26], [-0.0, 7.02, 22.69], [-0.01, 4.69, 23.54], [-0.06, 4.74, 26.01], [-2.07, 5.96, 27.43], [-1.26, 1.76, 40.74], [-15.0, 2.36, 40.24], [-0.32, 4.57, 40.09], [-1.96, 6.58, 39.28], [-15.64, 0.23, 38.89], [-14.88, 2.89, 37.73], [-0.18, 5.31, 37.37], [-1.75, 0.44, 36.8], [-15.49, 0.81, 36.18], [-0.8, 3.27, 35.84], [-0.05, 5.88, 34.67], [-1.53, 1.29, 34.3], [-15.27, 1.73, 33.73], [-0.63, 3.83, 33.14], [-2.15, 6.26, 32.69], [-1.4, 1.88, 31.61], [-15.06, 2.58, 31.26], [-12.68, 2.95, 30.46], [-2.04, 6.6, 29.98], [-15.83, 0.46, 29.82], [-5.31, 3.52, 40.74], [-2.83, 4.12, 40.24], [-4.38, 6.33, 40.09], [-6.02, 1.31, 39.28], [-3.48, 1.99, 38.89], [-2.71, 4.65, 37.73], [-4.23, 0.04, 37.37], [-5.8, 2.2, 36.8], [-3.33, 2.57, 36.18], [-4.86, 5.02, 35.84], [-4.03, 0.58, 34.69], [-5.57, 3.04, 34.34], [-3.1, 3.45, 33.74], [-4.68, 5.56, 33.17], [-6.22, 0.95, 32.89], [-5.39, 3.59, 31.67], [-2.87, 4.26, 31.24], [-0.43, 4.55, 30.46], [-6.14, 1.43, 30.39], [-3.64, 2.03, 29.88], [-9.36, 5.28, 40.74], [-6.89, 5.88, 40.24], [-8.43, 1.06, 40.09], [-10.07, 3.07, 39.28], [-7.53, 3.74, 38.89], [-6.77, 6.4, 37.73], [-8.29, 1.8, 37.37], [-9.85, 3.95, 36.8], [-7.38, 4.32, 36.18], [-8.91, 6.78, 35.84], [-8.13, 2.36, 34.72], [-9.67, 4.82, 34.35], [-7.17, 5.16, 33.74], [-8.75, 0.3, 33.22], [-10.28, 2.73, 32.88], [-9.49, 5.37, 31.71], [-6.96, 6.08, 31.3], [-4.54, 6.28, 30.5], [-10.15, 3.23, 30.36], [-7.66, 3.82, 29.98], [-13.42, 0.01, 40.74], [-10.94, 0.61, 40.24], [-12.49, 2.81, 40.09], [-14.12, 4.82, 39.28], [-11.59, 5.5, 38.89], [-10.82, 1.14, 37.73], [-12.34, 3.55, 37.37], [-13.91, 5.71, 36.8], [-11.44, 6.08, 36.18], [-12.96, 1.51, 35.84], [-12.25, 4.14, 34.68], [-13.73, 6.58, 34.31], [-11.26, 6.95, 33.72], [-12.8, 2.1, 33.13], [-14.34, 4.59, 32.68], [-13.58, 0.2, 31.58], [-11.06, 0.89, 31.27], [-8.64, 1.01, 30.55], [-14.19, 5.21, 29.95], [-11.63, 5.72, 29.89]], "relaxed_positions_A": [[-12.15, 0.0, 7.26], [-10.13, 1.17, 8.52], [-10.13, 1.17, 10.94], [-12.16, 2.34, 11.75], [-12.16, 2.34, 14.18], [-10.13, 3.51, 15.44], [-12.16, 2.34, 19.0], [-14.19, 3.51, 20.26], [-10.13, 3.51, 22.69], [-10.14, 1.16, 23.47], [-10.17, 1.15, 25.89], [-12.16, 2.29, 27.21], [-14.18, 3.51, 7.26], [-12.16, 4.68, 8.52], [-12.16, 4.68, 10.94], [-14.19, 5.85, 11.75], [-14.19, 5.85, 14.18], [-12.16, 7.02, 15.44], [-14.19, 5.85, 19.0], [-16.22, 7.02, 20.26], [-12.16, 7.02, 22.69], [-12.17, 4.67, 23.49], [-12.2, 4.63, 25.93], [-14.19, 5.74, 27.37], [-8.1, 0.0, 7.26], [-6.07, 1.17, 8.52], [-6.08, 1.17, 10.94], [-8.11, 2.34, 11.75], [-8.11, 2.34, 14.18], [-6.08, 3.51, 15.44], [-8.11, 2.34, 19.0], [-10.13, 3.51, 20.26], [-6.08, 3.51, 22.69], [-6.08, 1.16, 23.46], [-6.11, 1.12, 25.88], [-8.11, 2.32, 27.13], [-10.13, 3.51, 7.26], [-8.1, 4.68, 8.52], [-8.11, 4.68, 10.94], [-10.13, 5.85, 11.75], [-10.13, 5.85, 14.18], [-8.11, 7.02, 15.44], [-10.13, 5.85, 19.0], [-12.16, 7.02, 20.26], [-8.11, 7.02, 22.69], [-8.11, 4.68, 23.46], [-8.07, 4.67, 25.88], [-10.14, 5.82, 27.15], [-4.05, 0.0, 7.26], [-2.02, 1.17, 8.52], [-2.03, 1.17, 10.94], [-4.05, 2.34, 11.75], [-4.05, 2.34, 14.18], [-2.03, 3.51, 15.44], [-4.05, 2.34, 19.0], [-6.08, 3.51, 20.26], [-2.03, 3.51, 22.69], [-2.02, 1.16, 23.47], [-1.95, 1.11, 25.89], [-4.03, 2.38, 26.97], [-6.07, 3.51, 7.26], [-4.05, 4.68, 8.52], [-4.05, 4.68, 10.94], [-6.08, 5.85, 11.75], [-6.08, 5.85, 14.18], [-4.05, 7.02, 15.44], [-6.08, 5.85, 19.0], [-8.11, 7.02, 20.26], [-4.05, 7.02, 22.69], [-4.04, 4.68, 23.49], [-4.01, 4.85, 25.93], [-6.09, 5.84, 27.23], [-16.21, 0.0, 7.26], [-14.18, 1.17, 8.52], [-14.19, 1.17, 10.94], [-16.22, 2.34, 11.75], [0.0, 2.34, 14.18], [-14.19, 3.51, 15.44], [-16.22, 2.34, 19.0], [-2.03, 3.51, 20.26], [-14.19, 3.51, 22.69], [-14.19, 1.15, 23.52], [-14.2, 1.1, 25.98], [-0.02, 2.33, 27.21], [-2.02, 3.51, 7.26], [-16.21, 4.68, 8.52], [-16.21, 4.68, 10.94], [-2.03, 5.85, 11.75], [-2.03, 5.85, 14.18], [0.0, 7.02, 15.44], [-2.03, 5.85, 19.0], [-4.05, 7.02, 20.26], [0.0, 7.02, 22.69], [-0.01, 4.68, 23.53], [-0.06, 4.74, 26.0], [-2.06, 5.96, 27.44], [-1.23, 1.78, 40.74], [-14.97, 2.38, 40.24], [-0.3, 4.58, 40.09], [-1.94, 6.59, 39.29], [-15.62, 0.25, 38.9], [-14.85, 2.91, 37.73], [-0.15, 5.32, 37.37], [-1.72, 0.46, 36.81], [-15.47, 0.83, 36.19], [-0.78, 3.28, 35.85], [-0.03, 5.89, 34.67], [-1.53, 1.3, 34.29], [-15.26, 1.74, 33.74], [-0.62, 3.82, 33.14], [-2.13, 6.24, 32.67], [-1.41, 1.87, 31.62], [-15.07, 2.55, 31.28], [-12.69, 2.95, 30.45], [-2.04, 6.61, 29.95], [-15.83, 0.46, 29.82], [-5.29, 3.53, 40.74], [-2.81, 4.13, 40.24], [-4.35, 6.34, 40.09], [-5.99, 1.33, 39.29], [-3.46, 2.0, 38.9], [-2.69, 4.66, 37.73], [-4.21, 0.06, 37.37], [-5.78, 2.21, 36.81], [-3.31, 2.58, 36.19], [-4.83, 5.04, 35.85], [-4.02, 0.59, 34.69], [-5.57, 3.06, 34.33], [-3.09, 3.47, 33.74], [-4.69, 5.56, 33.16], [-6.21, 0.96, 32.88], [-5.39, 3.59, 31.65], [-2.87, 4.25, 31.22], [-0.42, 4.53, 30.45], [-6.12, 1.44, 30.37], [-3.63, 2.04, 29.87], [-9.34, 5.29, 40.74], [-6.86, 5.89, 40.24], [-8.41, 1.07, 40.09], [-10.05, 3.08, 39.29], [-7.51, 3.76, 38.9], [-6.74, 6.42, 37.73], [-8.26, 1.81, 37.37], [-9.83, 3.97, 36.81], [-7.36, 4.34, 36.19], [-8.89, 6.79, 35.85], [-8.11, 2.36, 34.73], [-9.66, 4.82, 34.36], [-7.17, 5.17, 33.74], [-8.75, 0.29, 33.22], [-10.27, 2.73, 32.88], [-9.5, 5.38, 31.71], [-6.98, 6.1, 31.3], [-4.55, 6.29, 30.5], [-10.16, 3.25, 30.36], [-7.67, 3.85, 30.02], [-13.39, 0.02, 40.74], [-10.92, 0.62, 40.24], [-12.46, 2.83, 40.09], [-14.1, 4.84, 39.29], [-11.56, 5.51, 38.9], [-10.8, 1.15, 37.73], [-12.32, 3.57, 37.37], [-13.88, 5.72, 36.81], [-11.41, 6.09, 36.19], [-12.94, 1.53, 35.85], [-12.23, 4.15, 34.68], [-13.72, 6.59, 34.31], [-11.25, 6.97, 33.72], [-12.81, 2.1, 33.12], [-14.34, 4.58, 32.67], [-13.58, 0.19, 31.58], [-11.07, 0.9, 31.27], [-8.64, 1.04, 30.55], [-14.19, 5.24, 29.89], [-11.62, 5.72, 29.91]], "largest_force_eV_per_A": 0.053}, "notes_on_the_results": {"warnings": ["The Fermi level has reached r²SCAN's own conduction band, whose carriers hold it back, so the barriers are less sure. The edges are read just behind the relaxed atoms."]}, "run_times": ["structure search with the learned potential PET-MAD and D3 (176 atoms): 230 s on 16 vCPUs (AMD EPYC).", "r²SCAN+rVV10 potentials and edges of a bulk crystal in our DFT code (6 atoms): 5 s on 16 vCPUs (AMD EPYC).", "HSE06 band edges of a bulk crystal in our DFT code (6 atoms): 15 s on 16 vCPUs (AMD EPYC).", "r²SCAN+rVV10 relaxation of a slab in our DFT code, 3 runs (80 to 176 atoms): 116 to 513 s each on 16 vCPUs (AMD EPYC).", "r²SCAN+rVV10 single point of a slab in our DFT code (176 atoms): 307 s on 60 vCPUs (AMD EPYC).", "r²SCAN+rVV10 single point of a slab in our DFT code, 2 runs (80 to 96 atoms): 147 to 312 s each on 16 vCPUs (AMD EPYC, Intel Xeon)."]}